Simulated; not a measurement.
{"what": "One H atom of 25 eV hits a rearranged form of amorphous Si₃N₄ with NH₂ and NH, along the normal, as an ion from a plasma would", "aimed_at": "a point 0.1 Å from the highest Si atom", "series": "Other records change one of the energy, the projectile, the angle, the aim and the surface.", "method": "Born–Oppenheimer dynamics on r²SCAN forces from plane-wave PAW DFT in VASP, at a cutoff of 400 eV, with the PAW files Si_GW, N_GW_new and H_GW, the Γ point, Gaussian smearing of 0.08 eV and no dipole correction. Our script moved the atoms by velocity Verlet, with a varying time step. The slab was relaxed in r²SCAN, to forces of 0.04 eV/Å, and starts at rest, with no thermal or zero-point motion. The H arrives as a neutral atom with 25 eV far from the surface, and stands for an ion that has been neutralised on its way in. It starts spin-polarised, and the total spin is free to change. The atoms at the slab's back are on weak springs, with friction and a mass of at least 16 daltons, so that they take up the shock as a deep solid would. Atoms over 6.1 Å to the side of the first contact have a weaker friction, which takes up what would have spread sideways, unless the projectile has touched them or they're off their sites. Spin-polarised states are tried as atoms come loose. They're also tried every 70 steps while a bond is broken. If a trial's state is lower, and the atom or group that gains the moment is loose, that gets the difference back as motion, having been pulled back by too high a state. Otherwise the difference is lost. Whatever comes clear of the slab is taken out of the cell, and its energy is corrected for the rest of its way by calculating it and the slab apart. The run ends 60 fs after the last atom had 1 eV or was on its way out, or at a limit of time or steps. It goes on for up to 510 fs after the hardest collision while a halogen, or a projectile heavier than He, is driven in and most of the energy is potential, since it may then rebound. If a bond has changed, an atom other than H is over 2 Å from its place, or the slab has gained or lost an atom, it's then relaxed with its back held, which is a sudden quench. Any fall to another spin state that VASP made by itself, between trials, counts in the total's error.", "surface": "The slab was cut from a glass that learned NEP potentials quenched from the melt, and that r²SCAN+rVV10 relaxed to zero stress. Its lower part is held, and the cut bonds there are capped with H. The learned PET-MAD-S 1.6 annealed both the glass and the slab's top, and r²SCAN+rVV10 then chose among several forms. This is one patch of 1.2 nm² of one glass, whose sites differ from each other and from other patches'. Its top has tetrahedra that share an edge, which may be unusually reactive. All that, and any count in its name, describes the surface as it was first made. A further search with nothing added, on learned potentials and then in DFT, found a rearranged form, which is the start here. Its energy against the first, in eV a cell, is -0.89 in r²SCAN+rVV10, -1.07 in RPBE and -0.80 in rev-vdW-DF2. Back bonds broken: 3 Si–N. New ones: 2 Si–N. It has 2 more NH and 1 fewer NH₂. Pairs of tetrahedra that share an edge, which may be unusually reactive: 6, against 5 at first. A real surface needn't have this form. For this impact it was repeated sideways, to 2 times the area. The cell is Si₆₂N₉₂H₅₆, over 233 Å², and 10.2 Å thick. Here only 54 atoms count as its back, and the rest are free.", "known_errors": "This is one trajectory, and no yield or mean. The first collision changes smoothly with the aim and the energy, but what leaves and what damage stays can change wholly with a shift of a few tenths of an Å, as a real surface's vibrations would bring. The surface is undamaged, where one under a plasma is soon disordered. The electrons stay in their ground state, so an ion's neutralisation energy and any heating of the electrons are left out. Along the part of its path that lies no more than 1 Å outside the slab, Lindhard and Scharff's formula puts the projectile's loss to them at 2.9 eV (12% of its energy), which is only a rough guide for so slow an atom, and ignores the slab's gap, which should lessen it. The usual cells' sizes and frictions were tested with the learned potential NEP89 and a ZBL repulsion, on 780 impacts of Ar at 25 to 75 eV on 13 surfaces, against cells of about 800 to 1,500 atoms, which for the amorphous ones were wider but no deeper. The projectile's fate was the same in 97%, and the energy that it kept differed by a mean 0.4% of the impact's. Where either cell lost an atom off its top, both lost as many in about 70%. The counts of broken bonds differed by 28% of their mean. This sort of impact hasn't been checked against measurements.", "depths": "Depths count down from the host's top, which is the highest atom of its own elements in the slab at rest, outside any loose molecule, and are negative above that. Bonds are judged by distance.", "first_atoms_near_the_line_of_flight_in_r²SCAN": [{"atom": "H", "depth_Å": -0.73, "off_the_line_by_Å": 0.6, "bonded_to": "1 N", "its_shortest_bond_Å": 1.01, "Bader_charge_e": 0.49}, {"atom": "N", "depth_Å": 0.0, "off_the_line_by_Å": 0.66, "bonded_to": "1 Si and 2 H", "its_shortest_bond_Å": 1.01, "Bader_charge_e": -1.77}, {"atom": "H", "depth_Å": -0.02, "off_the_line_by_Å": 1.68, "bonded_to": "1 N", "its_shortest_bond_Å": 1.02, "Bader_charge_e": 0.53}, {"atom": "Si", "depth_Å": 1.51, "off_the_line_by_Å": 0.1, "bonded_to": "4 N", "its_shortest_bond_Å": 1.69, "Bader_charge_e": 3.07}], "outcome_in_r²SCAN": "The H is reflected, and keeps 19.74 eV (79.0% of its energy). Nothing else leaves within 114 fs. No bond is left broken or new.", "the_trajectory_in_r²SCAN": {"fs": 114, "steps": 273, "the_projectile's_greatest_depth_Å": 2.14, "its_closest_approaches_Å": {"H": 0.67, "N": 0.81, "Si": 0.77}, "what_came_clear": [{"what": "H", "through": "the top", "clear_after_fs": 23, "kinetic_energy_far_away_eV": 19.74, "degrees_from_the_normal": 41, "turned_by_degrees": 139, "cost_of_the_rest_of_its_way_when_taken_out_eV": 0.02}], "greatest_kinetic_energy_of_one_of_the_slab's_atoms_eV": {"Si": {"in_the_trajectory": 1.62, "from_a_head-on_collision_of_two_free_atoms": 3.34}, "N": {"in_the_trajectory": 0.93, "from_a_head-on_collision_of_two_free_atoms": 6.26}, "H": {"in_the_trajectory": 2.0, "from_a_head-on_collision_of_two_free_atoms": 25.0}}, "where_the_energy_is_at_the_end_eV": {"the_motion_of_all_that_left": 19.74, "the_motion_of_all_that_stayed": 2.5, "potential_energy": 2.27, "taken_up_by_friction": 0.47, "lost_in_changes_of_electronic_state": 0.0, "lost_by_the_total's_error": 0.02}, "some_steps": {"columns": ["fs", "the projectile's depth, Å", "its kinetic energy, eV", "its nearest atom, Å", "the slab's kinetic energy, eV", "the potential energy, eV"], "rows": [[0.1, -3.49, 25.01, "H 2.82", 0.0, -0.01], [1.0, -2.86, 25.01, "H 2.21", 0.0, -0.01], [2.0, -2.23, 24.94, "H 1.62", 0.0, 0.06], [2.9, -1.6, 24.32, "H 1.06", 0.0, 0.67], [3.8, -0.98, 21.41, "H 0.68", 0.14, 3.46], [4.8, -0.36, 18.95, "N 0.83", 1.16, 4.88], [5.9, 0.22, 17.99, "N 0.98", 1.83, 5.18], [7.0, 0.73, 14.92, "Si 1.00", 1.41, 8.69], [11.2, 1.64, 20.22, "N 1.16", 1.97, 2.77], [15.5, 2.13, 5.86, "Si 0.79", 2.21, 16.95], [15.7, 2.12, 3.79, "Si 0.77", 2.62, 18.69], [18.1, 1.2, 19.63, "Si 1.91", 3.46, 1.81], [22.2, -0.69, 19.77, "H 2.99", 2.15, 2.98], [63.2, null, null, null, 1.82, 3.21], [103.6, null, null, null, 2.6, 2.22]]}}, "the_hardest_collision": {"about": "The step with the greatest force on the projectile, before anything had left. Its potential energy counts from the slab at rest and the projectile far away, and is a single point in each method on r²SCAN's structures.", "fs": 15.7, "depth_Å": 2.12, "nearest_atom": "Si", "distance_Å": 0.77, "r²SCAN_force_eV_per_Å": 74.7, "the_projectile's_kinetic_energy_eV": 3.79, "potential_energy_eV": {"r²SCAN": 18.69, "r²SCAN+rVV10": 18.66, "PBEsol": 18.59, "RPBE": 18.93}, "the_methods'_spread": "0.34 eV, which is 1% of the impact's energy", "potential_energy_in_tests_eV": {"r²SCAN with a cutoff of 600 eV": 18.6}}, "starting_structure": {"about": "36 atoms at and beneath the first contact, relaxed in r²SCAN. All places are in Cartesian Å, with x and y from the aim, and z from the host's top. The line of flight crosses x = y = 0 at z = -1.51.", "cell": [[-10.136, 10.854, 0.0], [-11.321, -10.854, 0.0], [0.0, 0.0, 24.2]], "r²SCAN_gap_on_these_k-points_eV": 4.22, "atoms": ["H 0.58 -0.17 0.73", "H 1.14 1.23 0.02", "N 0.42 0.51 0.00", "N 3.70 2.96 -0.50", "H 3.55 -1.72 -0.78", "H -2.10 -1.49 -1.05", "H 0.36 3.77 -1.36", "N -1.15 -1.44 -1.40", "N 3.35 -1.00 -1.45", "Si -0.09 -0.03 -1.51", "N 0.96 4.46 -1.81", "H -1.00 2.10 -2.11", "H 0.01 -4.49 -2.41", "N -0.42 1.36 -2.50", "Si 4.49 -0.31 -2.51", "H -2.31 -0.06 -2.60", "N 0.77 -0.95 -2.66", "N -3.27 -0.33 -2.77", "Si -0.45 -2.13 -2.84", "Si 2.36 -1.18 -2.88", "N 0.24 -3.67 -2.98", "N -3.28 2.45 -3.13", "Si -4.21 1.06 -3.14", "N 2.73 2.57 -3.15", "Si 1.69 3.96 -3.30", "N 2.74 -2.64 -3.67", "N 3.28 0.00 -3.70", "H -2.51 2.29 -3.80", "Si -3.68 -1.65 -3.83", "Si -0.05 1.66 -4.17", "N 0.32 3.39 -4.32", "N -1.26 -1.92 -4.34", "Si 2.73 1.42 -4.47", "N 1.21 0.83 -5.03", "N -1.38 1.14 -5.14", "Si -1.71 -0.56 -5.36"]}, "run_times": ["r²SCAN relaxation in VASP (210 atoms): 3,428 s on 32 vCPUs (Intel Xeon).", "single points of a free atom or molecule in VASP, in several spin states (r²SCAN), 2 runs (1 atoms): 30 s each on 16 vCPUs (AMD EPYC).", "a leg of a r²SCAN trajectory in VASP, 6 runs (211 atoms): 4,650 to 7,596 s each on 32 vCPUs (AMD EPYC, Intel Xeon).", "single points in VASP (r²SCAN, r²SCAN+rVV10, PBEsol, RPBE), 2 runs (210 to 211 atoms): 425 to 618 s each on 32 vCPUs (AMD EPYC, Intel Xeon).", "single points of a free atom or molecule in VASP, in several spin states (r²SCAN, r²SCAN+rVV10, PBEsol, RPBE) (1 atoms): 65 s on 16 vCPUs (AMD EPYC).", "r²SCAN single point in VASP, with Bader's charges by critic2 (210 atoms): 296 s on 32 vCPUs (AMD EPYC).", "single point in VASP (r²SCAN), 2 runs (210 to 211 atoms): 468 to 492 s each on 32 vCPUs (Intel Xeon)."]}